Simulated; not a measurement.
{"title": "Ordered monolayers of R–SH (R = undecyl) on bare α-Al₂O₃(0001)", "method": "Plane-wave PAW DFT in VASP 6.6.1, at 0 K with no vibrations. rev-vdW-DF2 relaxed the structures, and r²SCAN+rVV10, optB88-vdW and BEEF-vdW are single points on those. The three vdW-DFs use VASP's recommended PAW datasets at 500 eV, and r²SCAN+rVV10 harder ones at 600 eV. The single points have real-space projectors, a dipole correction and on a metal a finer mesh of k-points than the relaxations. Smearing is Gaussian, of 0.15 eV on a metal and otherwise 0.03, and energies are extrapolated to none. At each density, rigid molecules with extended chains were packed from random starts, the learned potential PET-MAD-S with D3 relaxed and varied the best of those, and DFT relaxed the lowest few. The free molecule is the lowest of up to four conformers, with its chain extended. A second search on the potential began from the lowest arrangements of the heads and their protons that it had found with ethyl tails.", "known_errors": "This kind of calculation missed our marks against measured monolayers, each of which was compared at its measured density, or else at the one with the lowest energy per molecule. For 33 layers the change of work function was off by 0.5 to 0.6 eV (69 to 87%, by the functional), mostly too negative, which is about as poor as guessing one value. Only 8 of those were measured from a clean face, and there rev-vdW-DF2 was off by 0.4 eV (56%). The tilts of 22 were off by 23° (109%), mostly too large. The thicknesses of 13 were off by 18%, and the densities of 18 by 19%, both mostly too small. The energies are unchecked. A second, harder search of 55 random layers found a packing over 0.1 eV lower for 3 of them, by up to 0.3 eV (16%). It moved their changes of work function, which depend strongly on the packing, by about 0.14 eV (12%) on average, and by up to 1.6 eV. Finer k-points moved 16 layers' energies by at most 0.02 eV (0.3% on average). The layer is a perfect crystal with at most three molecules in its cell, on a flat face. So small a cell can space the heads unevenly, which overstates a layer's crowding. A real layer has disordered chains, domains and pinholes, and may rebuild the face, as thiolates do on Cu, Ag and Au by binding adatoms. The search started from the stated form of the head, with acidic protons free to move, so another form may be lower. No barrier to forming the layer, or to its falling apart, was calculated. The energies leave out the entropy that a gas loses on binding, and any solvent, so they don't by themselves say which density forms. ", "face": {"name": "bare α-Al₂O₃(0001)", "made": "The slab was cut from the bulk crystal, with 4 Al–O₃–Al layers, of which the lowest is held. Its back is bare and relaxed. It keeps the lattice constants of r²SCAN+rVV10, and was relaxed again in each layer's own cell."}, "molecule": {"formula": "C₁₁H₂₄S", "smiles": "SCCCCCCCCCCC", "R": "undecyl"}, "equation": "R–SH → RS* + H*", "notation": "* marks what is on the face, and a negative energy is downhill from the clean face and the gas. The H* is on one of the face's anions. A tilt is from the face's normal, and the thickness runs from the clean face's highest atom to each molecule's highest, both other than H, and is averaged over the cell's molecules. The change of work function is that of the vacuum level over the face, against that under the slab. It leaves out band bending.", "layers": [{"molecules_per_nm²": 5.11, "area_per_molecule_Å²": 19.6, "molecules_in_the_cell": 1, "k_points": "4×4", "energy_of_the_equation_per_molecule_eV": {"rev-vdW-DF2": -2.22, "r²SCAN+rVV10": -2.26, "optB88-vdW": -2.66, "BEEF-vdW": -1.85}, "energy_per_area_in_rev-vdW-DF2_eV_per_nm²": -11.3, "change_of_work_function_eV": {"rev-vdW-DF2": 0.5, "r²SCAN+rVV10": 0.64, "optB88-vdW": 0.53, "BEEF-vdW": 0.63}, "tilt_of_each_tail_degrees": [25], "thickness_Å": 15.1, "gauche_bonds_within_the_cell's_tails": 0, "each_molecule's_bonds_to_the_face_Å": ["S–Al 2.22"], "packings_relaxed_with_the_potential": 157, "DFT's_other_packings_above_it_eV_per_molecule": [0.03, 0.04]}, {"molecules_per_nm²": 3.41, "area_per_molecule_Å²": 29.3, "molecules_in_the_cell": 2, "k_points": "2×4", "energy_of_the_equation_per_molecule_eV": {"rev-vdW-DF2": -2.23, "r²SCAN+rVV10": -2.31, "optB88-vdW": -2.66, "BEEF-vdW": -1.94}, "energy_per_area_in_rev-vdW-DF2_eV_per_nm²": -7.6, "change_of_work_function_eV": {"rev-vdW-DF2": 0.93, "r²SCAN+rVV10": 1.06, "optB88-vdW": 0.94, "BEEF-vdW": 1.02}, "tilt_of_each_tail_degrees": [53, 52], "thickness_Å": 10.9, "gauche_bonds_within_the_cell's_tails": 0, "each_molecule's_bonds_to_the_face_Å": ["S–Al 2.22", "S–Al 2.22"], "packings_relaxed_with_the_potential": 465, "DFT's_other_packings_above_it_eV_per_molecule": [0.05, 0.07, 0.12]}, {"molecules_per_nm²": 2.56, "area_per_molecule_Å²": 39.1, "molecules_in_the_cell": 1, "k_points": "2×4", "energy_of_the_equation_per_molecule_eV": {"rev-vdW-DF2": -2.3, "r²SCAN+rVV10": -2.43, "optB88-vdW": -2.75, "BEEF-vdW": -1.83}, "energy_per_area_in_rev-vdW-DF2_eV_per_nm²": -5.9, "change_of_work_function_eV": {"rev-vdW-DF2": 0.21, "r²SCAN+rVV10": 0.3, "optB88-vdW": 0.22, "BEEF-vdW": 0.27}, "tilt_of_each_tail_degrees": [62], "thickness_Å": 8.0, "gauche_bonds_within_the_cell's_tails": 1, "each_molecule's_bonds_to_the_face_Å": ["S–Al 2.22"], "packings_relaxed_with_the_potential": 208, "DFT's_other_packings_above_it_eV_per_molecule": [0.28, 0.29, 0.3]}], "between_the_densities": {"molecules_per_nm²_with_the_lowest_energy_per_molecule": {"rev-vdW-DF2": 2.56, "r²SCAN+rVV10": 2.56, "optB88-vdW": 2.56, "BEEF-vdW": 3.41}, "one_density_is_within_0.05_eV_of_the_lowest_in_every_method": false, "energy_of_each_added_molecule_eV": {"from 2.56 to 3.41 per nm²": {"rev-vdW-DF2": -2.0, "r²SCAN+rVV10": -2.0, "optB88-vdW": -2.4, "BEEF-vdW": -2.3}, "from 3.41 to 5.11 per nm²": {"rev-vdW-DF2": -2.2, "r²SCAN+rVV10": -2.1, "optB88-vdW": -2.7, "BEEF-vdW": -1.7}}, "note": "An added molecule's energy is a small difference between two layers, which magnifies their errors several times."}, "structure_of_one_layer": {"molecules_per_nm²": 5.11, "cell_Å": [[4.491, -1.556, 0.0], [-0.898, 4.668, 0.0], [0.0, 0.0, 42.0]], "atoms_Å": ["Al 0.00 0.00 1.00 held", "O 2.92 -0.97 1.14 held", "O 3.87 1.45 1.14 held", "O 1.30 1.07 1.14 held", "Al 0.90 2.59 2.00 held", "Al 2.69 0.52 2.30", "O 0.61 4.04 3.29", "O -0.22 1.62 3.30", "O 2.30 2.11 3.31", "Al 0.00 0.00 4.18", "Al 0.89 2.59 4.64", "O -0.61 3.25 5.52", "O 1.10 0.93 5.51", "O 2.17 3.62 5.49", "Al 2.71 0.56 6.44", "Al -0.09 0.00 6.78", "O 2.37 1.99 7.60", "O 1.43 -0.48 7.88", "O 4.04 -0.02 7.62", "Al 0.85 2.44 8.35", "S 0.74 1.62 10.41", "C 2.19 2.17 11.39", "C 2.21 1.43 12.72", "C 3.33 1.92 13.64", "C 3.34 1.21 14.99", "C 4.43 1.71 15.94", "C 4.42 1.00 17.29", "C 5.50 1.50 18.26", "C 5.47 0.79 19.61", "C 6.51 1.31 20.60", "C 6.44 0.61 21.96", "C 7.44 1.15 22.97", "H 3.12 1.97 10.83", "H 2.11 3.25 11.55", "H 1.24 1.55 13.23", "H 2.33 0.34 12.54", "H 3.23 3.01 13.80", "H 4.31 1.78 13.14", "H 3.47 0.12 14.84", "H 2.35 1.33 15.47", "H 5.42 1.59 15.46", "H 4.30 2.80 16.10", "H 4.55 -0.09 17.14", "H 3.43 1.12 17.76", "H 6.49 1.38 17.79", "H 5.37 2.59 18.41", "H 4.46 0.90 20.06", "H 5.61 -0.29 19.46", "H 6.37 2.40 20.75", "H 7.52 1.19 20.17", "H 5.42 0.70 22.36", "H 6.61 -0.48 21.81", "H 7.38 0.61 23.93", "H 8.48 1.06 22.60", "H 7.26 2.22 23.18", "H 1.45 0.09 8.71"]}, "run_times": ["rev-vdW-DF2 relaxation of a molecule in VASP, with the learned potential PET-MAD-S choosing the steps, 2 runs (36 atoms): 299 to 651 s each on 32 vCPUs (AMD EPYC).", "single points of a molecule in VASP, in rev-vdW-DF2, optB88-vdW, BEEF-vdW (36 atoms): 422 s on 32 vCPUs (AMD EPYC).", "single points of a molecule in VASP, in r²SCAN+rVV10 (36 atoms): 440 s on 32 vCPUs (AMD EPYC).", "search over packings with the learned potential PET-MAD-S and D3, 13 runs (29 to 76 atoms): 110 to 419 s each on 16 vCPUs (AMD EPYC, Intel Xeon).", "rev-vdW-DF2 relaxation in VASP, with the learned potential PET-MAD-S choosing the steps, 14 runs (56 to 132 atoms): 568 to 1,876 s each on 32 vCPUs (AMD EPYC, Intel Xeon).", "rev-vdW-DF2 relaxation in VASP, with the learned potential PET-MAD-S choosing the steps, 4 runs (20 to 40 atoms): 443 to 859 s each on 16 vCPUs (AMD EPYC).", "single points in VASP, in rev-vdW-DF2, optB88-vdW, BEEF-vdW, 4 runs (56 to 132 atoms): 510 to 1,260 s each on 32 vCPUs (AMD EPYC).", "single points in VASP, in r²SCAN+rVV10, 6 runs (20 to 132 atoms): 375 to 1,700 s each on 32 vCPUs (AMD EPYC, Intel Xeon).", "single points in VASP, in rev-vdW-DF2, with spin, 3 runs (56 to 132 atoms): 272 to 703 s each on 32 vCPUs (AMD EPYC, Intel Xeon).", "single points in VASP, in rev-vdW-DF2, optB88-vdW, BEEF-vdW, 2 runs (20 to 40 atoms): 427 to 728 s each on 16 vCPUs (AMD EPYC).", "search over packings with the learned potential PET-MAD-S and D3, 7 runs (78 to 132 atoms): 553 to 1,971 s each on 32 vCPUs (AMD EPYC, Intel Xeon)."]}